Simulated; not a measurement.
{"material": "Pnma Ca₂Si(011) on F-43m ZnTe(110)", "family": "junctions of semiconductors and insulators", "design": {"substrate": "ZnTe", "film": "Ca2Si", "fit": 1}, "method": "One abrupt interface between two stoichiometric slabs in vacuum, at 0 K, with the film strained to the substrate. Each crystal was relaxed beforehand in r²SCAN+rVV10 in VASP. The learned potential PET-MAD ranked its faces and endings, and with D3 chose the arrangement, and but for a ferromagnet set the film's thinning and inner displacements and each slab's far face, which DFT holds as they are. r²SCAN+rVV10 in our DFT code (PAW, 480 eV, dipole correction) relaxed up to 6 Å on each side of the interface, and the same atoms of each slab alone, for up to three pairs of endings. The values are those of the pair with the highest work of separation less what its two cuts cost in the potential. Band edges are those of the unstrained bulk crystals in HSE06, plus any spin–orbit shift from r²SCAN in VASP, lined up by the atoms' potentials in each slab's middle, and followed to the interface along any field there.", "check_against_measurements": {"summary": "The valence offsets were compared with published measurements on 103 pairs, whatever face was measured, and the conduction offsets on 40, many of them derived from measured gaps. They were 0.91 and 0.93 eV off (root mean square). Half of the valence offsets were within 0.38 eV, but 19 missed by over 1 eV, and the worst by 3.9 eV. Sorted afterwards, those with a face that is said to be made neutral by a partly filled plane, or with a warning of a field, did no better than predicting no change, and those with a gap of over 6 eV were about 1.2 eV off. The work and the dipole are unchecked. About a fifth of the library was added after this comparison: most of its magnets, ordered alloys and semimetals, every crystal of over 24 atoms, and those with Pr, Nd or a noble gas.", "properties": {"valence offset": {"bar": "missed, with a mean error in a change of 0.92 eV, against a bar of 0.35 and 1.76 for predicting no change", "least_change_taken_as_resolved": "0.95 eV"}, "conduction offset": {"bar": "missed, with a mean error in a change of 0.70 eV, against a bar of 0.35 and 1.42 for predicting no change", "least_change_taken_as_resolved": "0.95 eV"}}}, "known_limit": "Our DFT code often warns that a k-mesh, which is shifted off Γ, lacks the crystal's symmetry. For 107 bulk crystals with that warning, the HSE06 gaps were within 0.1 eV of VASP's. Its effect on the slabs is untested.", "warnings": ["Nothing tests whether the two crystals would react, or whether this interface could be grown. Other faces, endings or oxygen contents can give very different values."], "caution": "Some of these results are doubtful; see the notes after them.", "substrate": {"formula": "ZnTe", "space_group": "F-43m", "lattice_lengths_A": [6.085, 6.085, 6.085], "face": "(110)", "cells_in_the_ending": 1, "outer_planes_before_relaxing": "ZnTe, ZnTe at 2.2 Å", "hse06_gap_eV": 2.03, "spin_orbit_coupling_included": true, "bare_ionisation_energy_eV": 5.37, "bare_electron_affinity_eV": 3.34}, "film": {"formula": "Ca2Si", "space_group": "Pnma", "lattice_lengths_A": [7.59, 4.809, 8.998], "face": "(011)", "cells_in_the_ending": 1, "outer_planes_before_relaxing": "Ca₂, Ca₂Si₂ at 1.1 Å, Ca₂Si₂ at 2.5 Å", "hse06_gap_eV": 0.68, "spin_orbit_coupling_included": false, "bare_ionisation_energy_eV": 2.56, "bare_electron_affinity_eV": 1.88}, "fit": "1 cell of Ca₂Si(011) on 3 of ZnTe(110), with [100] along [1-1-2], in 78.6 Å² and 126 atoms; the film is strained by +3.3% and −1.8% in the plane and −0.6% along its normal", "values": {"valence_offset_eV": 0.63, "conduction_offset_eV": -0.72, "work_of_separation_J_per_m2": 1.3, "shortest_distance_across_A": 2.28, "interface_dipole_eV": -2.18, "alignment": "straddling (type I), with the lower conduction edge in Ca₂Si and the higher valence edge in Ca₂Si"}, "standard_errors": {}, "definitions": {"valence_offset_eV": "The film's valence edge less the substrate's.", "conduction_offset_eV": "The film's conduction edge less the substrate's.", "work_of_separation_J_per_m2": "The energy to part the interface into two relaxed slabs, with the film still strained.", "shortest_distance_across_A": "The shortest distance between an atom of the substrate and one of the film.", "interface_dipole_eV": "How far joining raises the film's levels against the substrate's, from where a common vacuum level puts them."}, "search": ["the learned potential PET-MAD, with D3's dispersion, relaxed 32 placings, and has a work of separation of 1.42 J/m² for this one", "ZnTe ends, before relaxing and in one cell of its face, in ZnTe, ZnTe at 2.2 Å", "Ca₂Si ends, before relaxing and in one cell of its face, in Ca₂, Ca₂Si₂ at 1.1 Å, Ca₂Si₂ at 2.5 Å"], "other_endings": [], "bonding": "shortest distance across 2.28 Å (Si–Zn, the film's atom first); contacts within 1.17 times their covalent radii and 0.7 Å of both atoms' shortest: Si–Zn 5.1 per nm² at 2.28–2.57 Å, Ca–Zn 2.5 per nm² at 2.94–3.14 Å, Ca–Te 11.5 per nm² at 2.95–3.46 Å", "structure": {"cell_A": [[4.303, 6.085, 0.0], [-8.606, 6.085, 0.0], [0.0, 0.0, 57.6]], "symbols": "Zn Te Zn Te Zn Te Zn Te Zn Te Zn Te Zn Te Zn Te Zn Te Zn Te Zn Te Zn Te Zn Te Zn Te Zn Te Zn Te Zn Te Zn Te Zn Te Zn Te Zn Te Zn Te Zn Te Zn Te Zn Te Zn Te Zn Te Ca Ca Ca Ca Si Si Si Si Ca Ca Ca Ca Ca Ca Ca Ca Si Si Si Si Ca Ca Ca Ca Ca Ca Ca Ca Si Si Si Si Ca Ca Ca Ca Ca Ca Ca Ca Si Si Si Si Ca Ca Ca Ca Ca Ca Ca Ca Si Si Si Si Ca Ca Ca Ca Ca Ca Ca Ca Si Si Si Si Ca Ca Ca Ca", "substrate_atoms": 54, "positions_from_the_learned_potential_A": [[-4.31, 5.62, 7.99], [-2.15, 10.49, 7.27], [-2.15, 9.14, 9.53], [-4.31, 7.61, 9.63], [-4.3, 12.16, 11.78], [-2.15, 10.63, 11.73], [-2.15, 9.13, 13.9], [-4.3, 7.61, 13.9], [-4.3, 6.09, 16.05], [-2.15, 10.65, 16.05], [-2.15, 9.13, 18.2], [-4.3, 7.61, 18.2], [-4.29, 6.19, 20.45], [-6.44, 4.65, 20.27], [-2.18, 9.14, 22.3], [-4.28, 7.63, 22.69], [-4.21, 3.8, 26.35], [-6.22, 4.59, 24.45], [-4.31, 11.7, 7.99], [2.15, 4.4, 7.27], [2.15, 3.06, 9.53], [-0.0, 1.53, 9.63], [0.0, 6.07, 11.78], [2.15, 4.55, 11.73], [-6.45, 9.13, 13.9], [-0.0, 1.52, 13.9], [0.0, 0.0, 16.05], [2.15, 4.56, 16.05], [2.15, 3.04, 18.2], [-0.0, 1.52, 18.2], [4.27, 6.1, 20.37], [2.15, 4.55, 20.35], [-6.49, 9.05, 22.44], [0.0, 1.39, 22.63], [-4.32, 10.57, 25.55], [1.86, 4.42, 24.66], [-0.01, 5.62, 7.99], [-2.15, 4.4, 7.27], [-2.15, 3.06, 9.53], [-0.0, 7.61, 9.63], [-4.3, 6.07, 11.78], [-2.15, 4.55, 11.73], [-2.15, 3.04, 13.9], [0.0, 7.61, 13.9], [-0.0, 6.09, 16.05], [-2.15, 4.56, 16.05], [-2.15, 3.04, 18.2], [-0.0, 7.61, 18.2], [0.01, 6.05, 20.31], [-2.18, 4.61, 20.3], [-2.08, 2.93, 22.26], [-0.02, 7.6, 22.46], [-0.08, 6.26, 24.74], [-2.29, 4.54, 24.41], [-4.34, 7.12, 50.33], [-1.54, 1.95, 50.33], [2.95, 4.25, 49.59], [-0.7, 8.2, 49.6], [-3.15, 4.5, 49.35], [-7.28, 7.79, 49.36], [-3.28, 9.05, 48.27], [1.29, 6.39, 48.27], [-0.37, 3.97, 48.17], [-5.86, 5.34, 48.17], [-2.54, 6.51, 46.97], [-0.36, 0.46, 46.96], [-5.84, 8.66, 46.51], [-3.49, 2.86, 46.51], [0.89, 5.54, 45.39], [-2.61, 9.72, 45.39], [-4.98, 5.98, 45.21], [-0.68, 2.94, 45.21], [-5.15, 10.67, 44.06], [-0.84, 7.63, 44.06], [-2.41, 5.02, 43.89], [-7.52, 6.93, 43.89], [-4.27, 7.93, 42.81], [-2.28, 1.62, 42.82], [0.84, 3.98, 42.24], [-5.47, 4.21, 42.24], [-1.02, 6.89, 41.17], [-4.52, 11.07, 41.17], [-6.89, 7.33, 40.99], [-2.59, 4.29, 40.99], [1.54, 5.94, 39.85], [-2.76, 8.98, 39.85], [-4.32, 6.37, 39.67], [-0.82, 2.2, 39.67], [-6.18, 9.28, 38.6], [-4.19, 2.98, 38.6], [-1.08, 5.34, 38.02], [-7.38, 5.56, 38.03], [-2.93, 8.24, 36.95], [2.17, 6.34, 36.95], [-0.19, 2.6, 36.78], [-4.5, 5.64, 36.78], [-0.37, 7.29, 35.63], [-4.67, 10.33, 35.63], [-6.24, 7.73, 35.45], [-2.73, 3.55, 35.45], [0.51, 4.55, 34.38], [-6.1, 4.33, 34.38], [-2.99, 6.69, 33.81], [-0.69, 0.83, 33.81], [-4.85, 9.59, 32.74], [0.26, 7.69, 32.74], [-2.11, 3.95, 32.56], [-6.42, 6.99, 32.56], [-2.28, 8.64, 31.41], [2.03, 5.6, 31.41], [0.5, 3.02, 31.14], [-4.66, 4.9, 31.26], [-1.38, 5.86, 30.34], [-3.8, 11.78, 30.13], [-4.83, 8.0, 29.69], [-2.53, 2.09, 29.54], [1.94, 4.73, 27.96], [-1.52, 9.07, 28.67], [-3.95, 5.38, 28.35], [0.13, 2.26, 28.29], [-3.98, 9.96, 27.73], [0.08, 7.37, 26.89], [-1.31, 4.68, 27.18], [-6.55, 6.38, 26.94], [-2.82, 7.72, 25.65], [-1.52, 1.51, 25.42]], "relaxed_positions_A": [[-4.31, 5.62, 7.99], [-2.15, 10.49, 7.27], [-2.15, 9.14, 9.53], [-4.31, 7.61, 9.63], [-4.3, 12.16, 11.78], [-2.15, 10.63, 11.73], [-2.15, 9.13, 13.9], [-4.3, 7.61, 13.9], [-4.3, 6.09, 16.05], [-2.15, 10.65, 16.05], [-2.15, 9.13, 18.2], [-4.3, 7.61, 18.2], [-4.3, 6.18, 20.45], [-6.44, 4.64, 20.28], [-2.19, 9.12, 22.3], [-4.29, 7.61, 22.68], [-4.21, 3.78, 26.36], [-6.24, 4.55, 24.47], [-4.31, 11.7, 7.99], [2.15, 4.4, 7.27], [2.15, 3.06, 9.53], [-0.0, 1.53, 9.63], [0.0, 6.07, 11.78], [2.15, 4.55, 11.73], [-6.45, 9.13, 13.9], [0.0, 1.52, 13.9], [0.0, 0.0, 16.05], [2.15, 4.56, 16.05], [2.15, 3.04, 18.2], [0.0, 1.52, 18.2], [4.28, 6.1, 20.38], [2.15, 4.55, 20.33], [-6.47, 9.07, 22.42], [0.02, 1.42, 22.61], [-4.33, 10.52, 25.59], [1.89, 4.47, 24.61], [-0.01, 5.62, 7.99], [-2.15, 4.4, 7.27], [-2.15, 3.06, 9.53], [-0.0, 7.61, 9.63], [-4.3, 6.07, 11.78], [-2.15, 4.55, 11.73], [-2.15, 3.04, 13.9], [0.0, 7.61, 13.9], [0.0, 6.09, 16.05], [-2.15, 4.56, 16.05], [-2.15, 3.04, 18.2], [0.0, 7.61, 18.2], [0.01, 6.05, 20.33], [-2.18, 4.6, 20.29], [-2.08, 2.94, 22.27], [-0.02, 7.6, 22.46], [-0.08, 6.27, 24.76], [-2.29, 4.54, 24.42], [-4.36, 7.13, 50.37], [-1.57, 1.96, 50.36], [2.93, 4.26, 49.63], [-0.73, 8.21, 49.63], [-3.17, 4.51, 49.38], [-7.3, 7.8, 49.39], [-3.3, 9.07, 48.3], [1.27, 6.4, 48.3], [-0.39, 3.99, 48.2], [-5.88, 5.35, 48.2], [-2.56, 6.52, 47.0], [-0.39, 0.47, 46.99], [-5.86, 8.67, 46.54], [-3.51, 2.87, 46.54], [0.87, 5.55, 45.42], [-2.63, 9.73, 45.42], [-5.0, 5.99, 45.24], [-0.7, 2.95, 45.24], [-5.17, 10.68, 44.1], [-0.87, 7.64, 44.09], [-2.43, 5.03, 43.92], [-7.54, 6.94, 43.92], [-4.29, 7.94, 42.85], [-2.3, 1.64, 42.85], [0.81, 4.0, 42.27], [-5.49, 4.22, 42.28], [-1.04, 6.9, 41.2], [-4.55, 11.08, 41.2], [-6.91, 7.34, 41.02], [-2.61, 4.3, 41.02], [1.52, 5.95, 39.88], [-2.78, 8.99, 39.88], [-4.35, 6.39, 39.7], [-0.84, 2.21, 39.7], [-6.2, 9.29, 38.63], [-4.21, 2.99, 38.63], [-1.1, 5.35, 38.05], [-7.4, 5.57, 38.06], [-2.96, 8.25, 36.98], [2.15, 6.35, 36.99], [-0.22, 2.61, 36.81], [-4.53, 5.65, 36.81], [-0.39, 7.3, 35.66], [-4.69, 10.34, 35.66], [-6.26, 7.74, 35.48], [-2.76, 3.56, 35.48], [0.49, 4.56, 34.41], [-6.12, 4.34, 34.41], [-3.01, 6.7, 33.84], [-0.71, 0.84, 33.84], [-4.87, 9.61, 32.77], [0.24, 7.7, 32.77], [-2.13, 3.96, 32.59], [-6.44, 7.0, 32.59], [-2.3, 8.65, 31.44], [2.0, 5.61, 31.44], [0.48, 3.03, 31.17], [-4.68, 4.91, 31.29], [-1.4, 5.87, 30.36], [-3.82, 11.79, 30.16], [-4.87, 8.01, 29.71], [-2.52, 2.06, 29.57], [1.94, 4.74, 27.95], [-1.51, 9.08, 28.69], [-3.94, 5.41, 28.34], [0.15, 2.25, 28.3], [-3.98, 9.96, 27.77], [0.1, 7.37, 26.92], [-1.32, 4.66, 27.2], [-6.54, 6.37, 26.97], [-2.84, 7.69, 25.73], [-1.47, 1.52, 25.48]], "largest_force_eV_per_A": 0.044}, "notes_on_the_results": {"warnings": ["The interface has rearranged, moving an atom of Zn in ZnTe by 2.9 Å. The work includes that, and another search could end elsewhere."]}, "run_times": ["structure search with the learned potential PET-MAD and D3 (126 atoms): 281 s on 16 vCPUs (AMD EPYC).", "r²SCAN+rVV10 potentials and edges of a bulk crystal in our DFT code, 2 runs (2 to 12 atoms): 4 to 7 s each on 16 vCPUs (AMD EPYC).", "HSE06 band edges of a bulk crystal in our DFT code, 2 runs (2 to 12 atoms): 19 to 26 s each on 16 vCPUs (Intel Xeon).", "r²SCAN+rVV10 relaxation of a slab in our DFT code, 3 runs (54 to 126 atoms): 46 to 321 s each on 16 vCPUs (AMD EPYC, Intel Xeon).", "r²SCAN+rVV10 single point of a slab in our DFT code, 3 runs (54 to 126 atoms): 34 to 271 s each on 16 vCPUs (AMD EPYC)."]}